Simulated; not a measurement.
{"formula": "Na8HfP4", "space_group": "Fd-3m", "property": "elastic stiffness", "method": {"name": "r²SCAN, from the stresses under strains of about 1% with the atoms relaxed, at 0 K", "program": "dft", "known_error": "In our tests of r²SCAN on semiconductors and insulators without moments, the bulk modulus was typically 6% from the measured one (167 crystals), and the shear modulus 4%, mostly too high (57)."}, "notes": ["The constants are the independent ones, in Voigt's notation.", "The first three moduli are a polycrystal's, as Hill's means of Reuss's and Voigt's bounds, and they give the sound speeds and the Debye temperature. The hydrostatic bulk modulus is a single crystal's, in the limit of zero pressure. The minimum conductivity is Cahill's estimate of what vibrations alone would carry in the same solid fully disordered, at high temperature, and isn't the crystal's.", "An elastically stable crystal can still have unstable vibrations.", "The values leave out spin–orbit coupling.", "The remaining notes are on the crystal's structure and ground state.", "The gap in r²SCAN is typically 20 to 30% too narrow, by our tests."], "values": {"bulk_modulus_GPa": 29.3, "shear_modulus_GPa": 15.2, "young_modulus_GPa": 39.0, "poisson_ratio": 0.28, "elastically_stable": true, "elastic_constants_GPa": {"C11": 44.8, "C12": 21.6, "C44": 18.3}, "density_g_per_cm3": 2.58, "hydrostatic_bulk_modulus_GPa": 29.3, "bulk_modulus_bounds_GPa": [29.3, 29.3], "shear_modulus_bounds_GPa": [14.9, 15.6], "universal_anisotropy_index": 0.25, "bulk_over_shear_modulus": 1.92, "young_moduli_along_x_y_z_GPa": [30.7, 30.7, 30.7], "linear_compressibilities_along_x_y_z_per_TPa": [11.4, 11.4, 11.4], "longitudinal_sound_speed_km_per_s": 4.38, "transverse_sound_speed_km_per_s": 2.43, "mean_sound_speed_km_per_s": 2.71, "debye_temperature_K": 279, "minimum_lattice_thermal_conductivity_W_per_m_K": 0.62}, "structure": {"origin_choice": 2, "cell": {"a": 13.573}, "sites": [["Na", "16c", 0, 0, 0], ["Na", "48f", 0.4047, 0.125, 0.125], ["Hf", "8a", 0.125, 0.125, 0.125], ["P", "32e", 0.2316, 0.2316, 0.2316]], "relaxed_in": "r²SCAN", "starting_structure": "a guess, made by putting other elements into another crystal's structure, and relaxing or resizing it with learned potentials"}, "ground_state": {"method": "r²SCAN", "program": "dft", "energy_above_hull_meV_per_atom": 0, "magnetic_order": "none"}, "run_times": {"this_property": ["r²SCAN relaxation in a fixed cell for the elastic constants, 3 runs (26 atoms, 3×3×3 k-mesh): from 8 s (3 steps) to 20 s (4 steps) on 16 vCPUs (Intel Xeon), summing to 42 s."]}}